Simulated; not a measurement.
{"material": "Fm-3m Al(100) on Pnma CaTiO₃(010)", "family": "metals on semiconductors and insulators", "design": {"substrate": "CaTiO3", "film": "Al", "fit": 1}, "method": "One abrupt interface between two stoichiometric slabs in vacuum, at 0 K, with the film strained to the substrate. Indices are on the axes of each space group's standard setting. Each crystal was relaxed beforehand in r²SCAN+rVV10 in VASP. The learned potential PET-MAD ranked its faces and endings, and with D3 chose the arrangement, and but for magnetic metals and some other magnets set the film's thinning and inner displacements and each slab's far face, which DFT holds as they are. r²SCAN+rVV10 in our DFT code (PAW, 480 eV, dipole correction) relaxed up to 6 Å on each side of the interface, and the same atoms of each slab alone, for up to three pairs of endings. The values are those of the pair with the highest work of separation less the cost of its two cuts, which is the potential's less what the bare slabs gain in DFT. Band edges are those of the unstrained bulk crystals in HSE06, plus any spin–orbit shift from r²SCAN in VASP, lined up by the atoms' potentials in each slab's middle, and followed to the interface along any field there.", "check_against_measurements": {"summary": "The barriers were compared with published measurements on 249 pairs, whatever face was measured and with a pair's two barriers related by its measured gap, and were 0.45 eV off for electrons and 0.53 for holes (root mean square), with the largest misses on wide gaps. Their differences between two substrates under one metal beat predicting none, though for electrons only narrowly without the gaps of over 5 eV, but those between two metals on one substrate didn't: they were 0.44 eV off against 0.38, though 70% of those measured at 0.2 eV or more had the right sign. The works were compared with those of 62 pairs, mostly from liquid drops on ceramics or glass and then raised by 28% (the median by which the solid metals' calculated surface energies exceed their liquids' measured surface tensions), and were 0.76 J/m² too high on average, most of all on nitrides, SiC and diamond, and their differences were worse than predicting none (1.04 against 0.54 J/m²). The dipole is unchecked. Where two metals' barriers were calculated to differ by 0.65 eV or more, the measured difference was typically a third of that, so a ranking of metals is the calculation's, and may not hold in real contacts. The 25 electron barriers that were calculated at 0.6 eV or less, with 1.5 eV or more for holes, were 0.5 eV too low on average. About a fifth of the library was added after this comparison: most of its magnets, ordered alloys and semimetals, every crystal of over 24 atoms, and those with Pr, Nd or a noble gas. Eleven electron barriers with those metals, seven of them Cr's, were then 0.77 eV off, or 0.43 without Cr on BN, which was 2.2 eV too low. Three more were stopped unfinished.", "properties": {"electron barrier": {"bar": "missed, with an error in a change of substrate of 0.63 eV, against a bar of 0.40 and 1.31 for predicting no change", "least_change_taken_as_resolved": "0.65 eV"}, "hole barrier": {"bar": "missed, with an error in a change of substrate of 0.80 eV, against a bar of 0.40 and 1.71 for predicting no change", "least_change_taken_as_resolved": "0.8 eV"}}, "failed": {"a barrier's change between two metals on one substrate": "an error of 0.44 eV, against a bar of 0.40 and 0.38 for predicting no change", "work of separation": "an error in a change of 1.04 J/m², against a bar of 0.45 and 0.54 for predicting no change"}}, "warnings": ["Nothing tests how far the two crystals would react in time, or whether this interface could be grown. Other faces, endings or oxygen contents can give very different values."], "caution": "Some of these results are doubtful; see the notes after them.", "substrate": {"formula": "CaTiO3", "space_group": "Pnma", "lattice_lengths_A": [5.444, 7.62, 5.363], "face": "(010)", "cells_in_the_ending": 1, "outer_planes_before_relaxing": "Ca₂O₂, O₂ at 1.6 Å, Ti₂ at 1.9 Å, O₂ at 2.2 Å", "on_the_relaxed_bare_face": "each element's outermost atom lies at a depth of 0.0 Å for O, 0.2 Å for Ca and 1.9 Å for Ti", "hse06_gap_eV": 3.93, "r2scan_rvv10_gap_without_spin_orbit_coupling_eV": 2.82, "spin_orbit_coupling_included": false, "bare_ionisation_energy_eV": 5.26, "bare_electron_affinity_eV": 1.33}, "film": {"formula": "Al", "space_group": "Fm-3m", "lattice_lengths_A": [3.978, 3.978, 3.978], "face": "(100)", "cells_in_the_ending": 1, "outer_planes_before_relaxing": "Al, Al at 2.0 Å", "note": "The lattice lengths are the unstrained crystal's, and the bare levels the strained film's.", "bare_work_function_eV": 4.35}, "fit": "4 cells of Al(100) on 1 of CaTiO₃(010), with [01-1] along [001], in 29.2 Å² and 74 atoms; the film is strained by −3.2% and −4.7% in the plane and +4.5% along its normal", "values": {"electron_barrier_eV": 0.23, "hole_barrier_eV": 3.69, "work_of_separation_J_per_m2": 1.51, "shortest_distance_across_A": 1.82, "interface_dipole_eV": 2.78}, "standard_errors": {"electron_barrier_eV": 0.2, "hole_barrier_eV": 0.2, "interface_dipole_eV": 0.2}, "definitions": {"electron_barrier_eV": "The substrate's conduction edge less the Fermi level.", "hole_barrier_eV": "The Fermi level less the substrate's valence edge.", "work_of_separation_J_per_m2": "The energy to part the interface into two relaxed slabs, with the film still strained.", "shortest_distance_across_A": "The shortest distance between an atom of the substrate and one of the film.", "interface_dipole_eV": "How far joining raises the film's levels against the substrate's, from where a common vacuum level puts them.", "standard_errors": "Rough allowances for tied endings, a field in a slab, charge in r²SCAN's bands or a semimetal's gap on the k-mesh. They aren't statistical, and leave out the method's own error."}, "search": ["the learned potential PET-MAD, with D3's dispersion, relaxed 32 placings of 2 pairs of endings, and has a work of separation of 1.57 J/m² for this one", "CaTiO₃ ends, before relaxing and in one cell of its face, in Ca₂O₂, O₂ at 1.6 Å, Ti₂ at 1.9 Å, O₂ at 2.2 Å"], "other_endings": ["in the same DFT with CaTiO₃ ending in O₂, Ti₂ at 0.3 Å, O₂ at 0.6 Å, Ca₂O₂ at 2.2 Å, which ranks 0.05 J/m² behind: electron barrier 0.23 eV, hole barrier 3.70 eV, dipole +0.39 eV and work of separation 1.46 J/m², with a bare ionisation energy of 7.66 eV for CaTiO₃ and Al–O nearest across (its joined cell's furthest atom, of Al, moved 1.12 Å; less sure, for charge in r²SCAN's own bands)"], "bonding": "shortest distance across 1.82 Å (Al–O, the film's atom first); contacts within 1.17 times their covalent radii and 0.7 Å of both atoms' shortest: Al–O 6.9 per nm² at 1.82 Å, Al–Ca 6.9 per nm² at 3.05 Å", "structure": {"cell_A": [[5.363, 0.0, 0.0], [0.0, 5.444, 0.0], [0.0, 0.0, 44.8]], "symbols": "O O Ti Ti O O Ca Ca O O O O Ti Ti O O Ca Ca O O O O Ti Ti O O Ca Ca O O O O Ti Ti O O Ca Ca O O O O Ti Ti O O Ca Ca O O Al Al Al Al Al Al Al Al Al Al Al Al Al Al Al Al Al Al Al Al Al Al Al Al", "substrate_atoms": 50, "positions_from_the_learned_potential_A": [[3.85, 1.16, 7.19], [4.2, 3.88, 7.19], [2.78, 2.81, 7.55], [5.26, 0.09, 7.55], [1.48, 4.15, 7.72], [1.21, 1.43, 7.72], [2.59, 0.18, 9.22], [0.09, 2.9, 9.22], [3.12, 2.63, 9.36], [4.93, 5.35, 9.36], [1.13, 1.59, 10.93], [1.55, 4.31, 10.93], [0.01, 5.38, 11.27], [2.67, 2.65, 11.27], [4.23, 3.89, 11.57], [3.81, 1.17, 11.57], [2.73, 5.22, 13.14], [5.32, 2.5, 13.14], [2.27, 2.82, 13.14], [0.41, 0.1, 13.14], [3.8, 1.14, 14.74], [4.24, 3.86, 14.74], [2.68, 2.72, 15.05], [0.0, 0.0, 15.05], [1.56, 4.3, 15.35], [1.12, 1.58, 15.35], [2.64, 0.22, 16.95], [0.04, 2.95, 16.95], [3.09, 2.62, 16.95], [4.95, 5.34, 16.95], [1.12, 1.58, 18.55], [1.56, 4.3, 18.55], [0.0, 0.0, 18.86], [2.68, 2.72, 18.86], [4.24, 3.86, 19.16], [3.8, 1.14, 19.16], [2.73, 5.23, 20.72], [5.31, 2.5, 20.71], [2.28, 2.82, 20.78], [0.4, 0.1, 20.78], [3.84, 1.16, 22.42], [4.21, 3.88, 22.42], [2.66, 2.72, 22.65], [0.02, 5.44, 22.65], [1.51, 4.23, 22.98], [1.17, 1.51, 22.97], [2.7, 0.18, 24.35], [5.34, 2.9, 24.35], [3.03, 2.62, 24.67], [5.01, 5.34, 24.67], [4.02, 1.32, 37.61], [2.68, 2.69, 35.52], [4.03, 1.33, 33.43], [2.71, 2.69, 31.32], [4.02, 1.33, 29.17], [2.92, 2.7, 26.49], [1.34, 1.32, 37.61], [0.0, 2.69, 35.52], [1.34, 1.33, 33.43], [5.36, 2.69, 31.4], [1.34, 1.33, 29.38], [0.25, 2.7, 27.36], [4.02, 4.05, 37.61], [2.68, 5.41, 35.52], [4.03, 4.05, 33.43], [2.69, 5.41, 31.39], [4.02, 4.05, 29.18], [2.43, 5.4, 27.35], [1.34, 4.05, 37.61], [0.0, 5.41, 35.52], [1.34, 4.05, 33.43], [5.34, 5.41, 31.32], [1.34, 4.05, 29.39], [5.13, 5.44, 26.49]], "relaxed_positions_A": [[3.85, 1.16, 7.19], [4.2, 3.88, 7.19], [2.78, 2.81, 7.55], [5.26, 0.09, 7.55], [1.48, 4.15, 7.72], [1.21, 1.43, 7.72], [2.59, 0.18, 9.22], [0.09, 2.9, 9.22], [3.12, 2.63, 9.36], [4.93, 5.35, 9.36], [1.13, 1.59, 10.93], [1.55, 4.31, 10.93], [0.01, 5.38, 11.27], [2.67, 2.65, 11.27], [4.23, 3.89, 11.57], [3.81, 1.17, 11.57], [2.73, 5.22, 13.14], [5.32, 2.5, 13.14], [2.27, 2.82, 13.14], [0.41, 0.1, 13.14], [3.8, 1.14, 14.74], [4.24, 3.86, 14.74], [2.68, 2.72, 15.05], [0.0, 0.0, 15.05], [1.56, 4.3, 15.35], [1.12, 1.58, 15.35], [2.64, 0.22, 16.95], [0.04, 2.95, 16.95], [3.09, 2.62, 16.95], [4.95, 5.34, 16.95], [1.12, 1.58, 18.55], [1.56, 4.3, 18.55], [0.0, 0.0, 18.86], [2.68, 2.72, 18.86], [4.24, 3.86, 19.16], [3.8, 1.14, 19.16], [2.73, 5.22, 20.72], [5.31, 2.5, 20.72], [2.28, 2.81, 20.78], [0.4, 0.09, 20.78], [3.83, 1.15, 22.42], [4.22, 3.88, 22.42], [2.66, 2.72, 22.65], [0.02, 5.44, 22.65], [1.52, 4.25, 22.97], [1.16, 1.52, 22.97], [2.7, 0.18, 24.34], [5.34, 2.91, 24.34], [3.04, 2.62, 24.67], [5.01, 5.35, 24.67], [4.02, 1.33, 37.65], [2.68, 2.69, 35.56], [4.02, 1.33, 33.47], [2.69, 2.69, 31.35], [4.02, 1.34, 29.19], [2.93, 2.71, 26.49], [1.34, 1.33, 37.65], [-0.0, 2.69, 35.56], [1.34, 1.33, 33.47], [5.34, 2.69, 31.41], [1.34, 1.33, 29.4], [0.27, 2.69, 27.37], [4.02, 4.05, 37.65], [2.68, 5.41, 35.56], [4.02, 4.05, 33.47], [2.71, 5.41, 31.41], [4.03, 4.06, 29.2], [2.42, 5.41, 27.37], [1.34, 4.05, 37.65], [-0.0, 5.41, 35.56], [1.34, 4.05, 33.47], [5.35, 5.41, 31.35], [1.34, 4.05, 29.41], [5.11, 5.43, 26.49]], "largest_force_eV_per_A": 0.019}, "notes_on_the_results": {"known_limit": "Against measurements of liquid metals on crystals with a gap, this method's works of separation did worse than predicting no change. They are those of ideal, clean faces, and can be many times the measured ones, above all on diamond, SiC and nitrides. ", "warnings": ["The Fermi level has reached r²SCAN's own conduction band, whose carriers hold it back, so the barriers are less sure. The edges are read just behind the relaxed atoms."]}, "run_times": ["structure search with the learned potential PET-MAD and D3 (74 atoms): 221 s on 16 vCPUs (AMD EPYC).", "r²SCAN+rVV10 potentials and edges of a bulk crystal in our DFT code (20 atoms): 10 s on 16 vCPUs (AMD EPYC).", "HSE06 band edges of a bulk crystal in our DFT code (20 atoms): 12 s on 60 vCPUs (AMD EPYC).", "r²SCAN+rVV10 relaxation of a slab in our DFT code, 5 runs (24 to 74 atoms): 34 to 244 s each on 16 vCPUs (AMD EPYC, Intel Xeon).", "r²SCAN+rVV10 single point of a slab in our DFT code, 5 runs (24 to 74 atoms): 20 to 131 s each on 16 vCPUs (AMD EPYC)."]}